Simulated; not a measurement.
{"formula": "TlInCl3", "space_group": "P-3", "property": "Bader charges", "method": {"name": "r²SCAN+rVV10, with Bader's analysis of the density", "program": "our DFT code", "known_error": "In our tests on over 100 crystals, our DFT code's and VASP's mean charges of an element differed by 0.01 e in the median, and by about 0.3 e at most, in perchlorates, where our DFT code's match a calculation with all the electrons."}, "notes": ["A Bader charge is not an oxidation state: in a salt it's usually smaller, and in an alloy it also counts how the atoms share the space.", "Our own script averages the atoms' charges, and gives any maximum of the density on a bond between two like atoms of a non-metal or metalloid to those atoms.", "The values leave out spin–orbit coupling.", "The remaining notes are on the crystal's structure and ground state.", "Without spin–orbit coupling, the gap in r²SCAN+rVV10 of a halide of Tl or Pb is typically about 10% too narrow."], "caution": "The crystal's structure or ground state is in some doubt; see the notes after the results.", "values": {"mean_charges_e": {"Tl": 0.78, "In": 1.21, "Cl": -0.66}, "mean_basin_volumes_Å3": {"Tl": 31.9, "In": 19.8, "Cl": 32.0}}, "structure": {"cell": {"a": 8.083, "c": 10.507}, "sites": [["Tl", "2c", 0, 0, 0.2355], ["Tl", "2d", "1/3", "2/3", 0.3712], ["In", "2d", "1/3", "2/3", 0.7392], ["In", "2d", "1/3", "2/3", 0.9963], ["Cl", "6g", 0.0875, 0.3951, 0.12], ["Cl", "6g", 0.1004, 0.3842, 0.6193]], "relaxed_in": "r²SCAN+rVV10", "starting_structure": "a guess, made by putting other elements into another crystal's structure, and relaxing or resizing it with learned potentials"}, "ground_state": {"method": "r²SCAN+rVV10", "program": "our DFT code", "energy_above_hull_meV_per_atom": 1, "magnetic_order": "none"}, "notes_on_the_results": {"notes": ["The remaining notes are on the crystal's structure and ground state.", "Learned potentials relaxed some other structures of this formula and put them higher, and DFT didn't calculate them, so one may still be lower."]}, "run_times": {"this_property": ["Our DFT code, r²SCAN+rVV10 single point with Bader charges (20 atoms, 81 k-points): 12 s on 16 vCPUs (Intel Xeon)."]}}